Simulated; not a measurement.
{"series": "Adsorption of CO2 on H-ended (100) faces", "what_changes": "the semiconductor", "about": "These values are gathered from the members' own records, and the series may have further members that aren't given here. A pair of members is compared in the methods that have both. The methods disagree on it if two put it in opposite orders, each by more than any stated margin, and it's otherwise too close to tell if one is within that margin. Signs are counted likewise. A percentage is null where the mean size is within the margin. Agreement between methods doesn't show that they're right.", "quantities": [{"quantity": "adsorption energy, in eV", "methods_and_checks": ["Plane-wave PAW DFT, with one adsorbate in a periodic slab's cell. A learned potential proposed the poses, r²SCAN+rVV10 relaxed the best, and the other functionals took its lowest structure, which they relaxed again on metals and left as it was elsewhere, so another form may be lower in them. Each value is for the lowest structure found in which the adsorbate stays whole, counted from the clean slab and the free adsorbate, and is negative for binding. A member that reacted in every start, or in effect in its lowest structure, is missing. Reactions weren't searched for and no barrier was calculated, so a member with no remark on a lower product may be only metastable too. Members can also differ in their cell, as each one's coverage shows, and unlike surfaces in their slab's thickness and in how fully they're ended."], "members": [{"member": "Si(100)-(2×1), with one H on each dimer atom", "note": "0.8 per nm²; no bond to the surface; the search also met a lower product of a reaction, at -0.34 eV in r²SCAN+rVV10; its class is unchecked against measurements", "r²SCAN+rVV10": -0.18, "rev-vdW-DF2": -0.15, "RPBE-D3": -0.14, "HSE06-D3": -0.19, "ωB97M-V": -0.2}, {"member": "Si₀.₅Ge₀.₅(100)-(2×1), with one H on each dimer atom", "note": "0.8 per nm²; no bond to the surface; its class is unchecked against measurements", "r²SCAN+rVV10": -0.19, "rev-vdW-DF2": -0.15, "RPBE-D3": -0.16, "HSE06-D3": -0.2, "ωB97M-V": -0.21}, {"member": "Ge(100)-(2×1), with one H on each dimer atom", "note": "0.8 per nm²; no bond to the surface; its class is unchecked against measurements", "r²SCAN+rVV10": -0.2, "rev-vdW-DF2": -0.15, "RPBE-D3": -0.16, "HSE06-D3": -0.2, "ωB97M-V": -0.22}], "agreement": {"margin": 0.05, "all methods": {"on_each_member's_sign": {"agree": 3, "disagree": 0}, "on_each_pair's_order": {"agree": 0, "disagree": 0, "too_close_to_tell": 3}}, "rev-vdW-DF2 against r²SCAN+rVV10": {"on_each_member's_sign": {"agree": 3, "disagree": 0}, "on_each_pair's_order": {"agree": 0, "disagree": 0, "too_close_to_tell": 3}, "mean_difference": 0.04, "mean_absolute_difference_as_percent_of_the_mean_size": 21.1, "mean_absolute_difference_in_changes_between_members_as_percent_of_their_mean_size": null}, "RPBE-D3 against r²SCAN+rVV10": {"on_each_member's_sign": {"agree": 3, "disagree": 0}, "on_each_pair's_order": {"agree": 0, "disagree": 0, "too_close_to_tell": 3}, "mean_difference": 0.0367, "mean_absolute_difference_as_percent_of_the_mean_size": 19.3, "mean_absolute_difference_in_changes_between_members_as_percent_of_their_mean_size": null}, "HSE06-D3 against r²SCAN+rVV10": {"on_each_member's_sign": {"agree": 3, "disagree": 0}, "on_each_pair's_order": {"agree": 0, "disagree": 0, "too_close_to_tell": 3}, "mean_difference": -0.00667, "mean_absolute_difference_as_percent_of_the_mean_size": 3.5, "mean_absolute_difference_in_changes_between_members_as_percent_of_their_mean_size": null}, "ωB97M-V against r²SCAN+rVV10": {"on_each_member's_sign": {"agree": 3, "disagree": 0}, "on_each_pair's_order": {"agree": 0, "disagree": 0, "too_close_to_tell": 3}, "mean_difference": -0.02, "mean_absolute_difference_as_percent_of_the_mean_size": 10.5, "mean_absolute_difference_in_changes_between_members_as_percent_of_their_mean_size": null}}}]}